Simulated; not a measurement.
{"property": "how strain changes a point defect's energies", "host": "zinc-blende AlAs", "formula": "AlAs", "defect": "a vacancy of As paired with an interstitial H", "symbol": "v_As–H_i", "method": "Plane-wave PAW DFT, in a supercell of 256 sites with one k-point away from Γ, Gaussian smearing of 0.01 eV and no symmetry, at 0 K and without vibrations, dispersion or spin–orbit coupling. Each charge starts from its own lowest site, structure and spin, which a search of many sites, rebonded shapes and random moves had found in r²SCAN and HSE06, without strain and with an older build. Other low shapes or spins were tried again here, and any that came lower was taken. HSE06 relaxed the atoms to 0.005 eV/Å without strain, and to 0.01 at each strain of the series. DD-r²SCAN and r²SCAN each moved the atoms again, without strain. Each method has its own lattice and elastic constants, and its cutoff's middle is 510 eV in HSE06, 570 eV in DD-r²SCAN and 570 eV in r²SCAN. DD-r²SCAN is a dielectric-dependent global hybrid on r²SCAN, whose 12.1% of exact exchange is the inverse of r²SCAN's optical permittivity. G₀W₀ gives only the slope of the host's gap, on r²SCAN's orbitals and lattice and among 6×6×6 k-points. Each relaxed cell was searched for lower electronic states, with an open shell's net spin held. A strained one starts from the unstrained structure and magnetic order, so another form may come lower under strain. Dipoles come from the stress less the perfect supercell's, averaged over the defect's own symmetry. Charged formation energies have Kumagai and Oba's correction, with r²SCAN's static permittivity and its slope in the strain. Their dipoles take the band edge's own slope, in place of the program's estimated offset.", "known_error": "Against measurements, and as a share of their mean size, HSE06 missed the volumes of 12 dopants in Si, Ge, GaAs and diamond by 20% on average, the pressure shifts of 16 levels in Si, Ge, GaAs and InP by 19%, and the traceless dipoles of 6 defects in Si and diamond by 26%, with every clear sign right. Most of those levels' shifts are largely the band's own. No other host was checked, and so no oxide or nitride.", "definitions": "Strain and stress are positive in tension. The conventional cell's a lies along x and its b in the plane of x and y, and tensors are listed as xx, yy, zz, yz, xz and xy. The elastic dipole is minus the formation energy's slope in the strain, with the atoms' chemical potentials fixed. The relaxation volume is that energy's slope in the pressure, where 1 Å³ is 6.24 meV/GPa. It's the crystal's change of volume at a fixed number of sites. An atom's listed neighbours are only its nearest, and may leave out bonds that are over about a tenth longer. So these volumes and the series leave out the new site that a vacancy's atom may take elsewhere, which its formation volume and enthalpy would include. A charged defect's values depend on where its electrons go, and have the Fermi level tied to the valence band's top unless they name the conduction band. Where a strain splits either edge, dipoles and slopes take its mean, while the series takes the highest valence state and the lowest conduction one. Under biaxial strain the crystal is a film on the named plane with a free face, and under uniaxial stress a bar along the named direction with free sides, both by linear elasticity. Slopes are for the printed orientation under each equivalent plane or direction. The series takes at each sign the one that lowers the energy most, as if the defect could turn. Each charge is oriented and turned by itself, so the difference of two charges' printed slopes needn't be a level's.", "notes": ["By the search it can also take the charge -2, at which it wasn't strained.", "At a biaxial strain of -2% in HSE06, the charge +2 may have changed its form, as an atom moved 0.80 Å and its energy is 99 meV lower than the stresses account for.", "At a biaxial strain of +2% in HSE06, the charge -1 may have changed its form, as an atom moved 1.29 Å and its energy is 47 meV lower than the stresses account for."], "host_crystal": {"space_group": "F-43m", "a_b_c_Å": {"HSE06": [5.682, 5.682, 5.682], "DD-r²SCAN": [5.667, 5.667, 5.667], "r²SCAN": [5.679, 5.679, 5.679]}, "volume_per_atom_Å3": {"HSE06": 22.94, "DD-r²SCAN": 22.76, "r²SCAN": 22.89}, "bulk_modulus_GPa": {"HSE06": 76, "DD-r²SCAN": 78, "r²SCAN": 76}, "elastic_constants_in_HSE06_GPa": {"C11": 116, "C12": 55, "C44": 57}, "band_gap_eV": {"HSE06": 2.09, "DD-r²SCAN": 2.34, "r²SCAN": 1.81}, "gap_under_pressure_meV_per_GPa": {"HSE06": -20.7, "DD-r²SCAN": -18.4, "r²SCAN": -19.6, "G₀W₀": -13.2}, "dipole_to_add_per_unit_charge_for_the_conduction_band_in_HSE06_eV": [-1.6, -1.6, -1.6, 0.0, 0.0, 0.0]}, "states": [{"charge": 2, "net_spin_μB": 0, "structure_in_HSE06": {"point_group_within_0.04_Å": "3m", "in_words": "One H has 1 Al at 1.66 Å, and lies 0.72 Å from a site of As, which in the perfect crystal has 4 neighbours at a mean 2.46 Å. The host's other largest moves are Al by 0.49 Å, Al by 0.49 Å and Al by 0.49 Å.", "nearest_atoms_Å": ["H 0.00 0.00 0.00", "Al -0.96 0.96 -0.96", "Al 2.11 -2.11 -1.31", "Al -1.31 -2.11 2.11", "Al 2.11 1.31 2.11"]}, "Bader_charges_and_volumes_in_HSE06": "H -0.76 e and 18.3 Å³; the perfect host's Al +2.07 e and 7.4 Å³; the perfect host's As -2.07 e and 38.5 Å³", "elastic_dipole_eV": {"HSE06": [3.9, 3.9, 3.9, 0.5, -0.5, 0.5], "DD-r²SCAN": [3.8, 3.8, 3.8, 0.6, -0.6, 0.6], "r²SCAN": [3.7, 3.7, 3.7, 0.5, -0.5, 0.5]}, "relaxation_volume_Å3": {"HSE06": 8.4, "DD-r²SCAN": 7.7, "r²SCAN": 7.9}, "relaxation_volume_with_the_Fermi_level_at_the_conduction_band_Å3": {"HSE06": 1.7, "DD-r²SCAN": 1.9, "r²SCAN": 1.6}, "slopes_of_the_formation_energy": {"meV_per_%_of_biaxial_strain": {"(0 0 1), (0 1 0), (1 0 0)": {"HSE06": -41, "DD-r²SCAN": -40, "r²SCAN": -39}}, "meV_per_%_of_strain_under_uniaxial_stress": {"[1 1 0], [1 0 -1], [0 1 1]": {"HSE06": -26, "DD-r²SCAN": -25, "r²SCAN": -25}, "[1 -1 0], [0 1 -1], [1 0 1]": {"HSE06": -15, "DD-r²SCAN": -14, "r²SCAN": -14}}}}, {"charge": 0, "net_spin_μB": 0, "structure_in_HSE06": {"point_group_within_0.04_Å": "mm2", "in_words": "One H lies between the sites, with 2 Al at 1.83 Å. A site of As, which in the perfect crystal has 4 neighbours at a mean 2.46 Å, is empty, with 2 Al at 2.11 Å and 2 Al at 2.43 Å from its middle. The host's other largest moves are Al by 0.55 Å, Al by 0.55 Å, As by 0.32 Å and As by 0.32 Å.", "nearest_atoms_Å": ["H -0.68 0.00 0.00", "Al -0.95 1.28 -1.28", "Al -0.95 -1.28 1.28", "Al 2.19 -1.04 -1.04", "Al 2.19 1.04 1.04", "As 0.76 2.62 2.62", "As 0.76 -2.62 -2.62"]}, "Bader_charges_and_volumes_in_HSE06": "H -0.83 e and 12.5 Å³", "elastic_dipole_eV": {"HSE06": [-0.1, -12.4, -12.4, -1.0, 0.0, 0.0], "DD-r²SCAN": [0.3, -12.4, -12.4, -1.0, 0.0, 0.0], "r²SCAN": [0.3, -11.9, -11.9, -0.9, 0.0, 0.0]}, "relaxation_volume_Å3": {"HSE06": -17.6, "DD-r²SCAN": -16.7, "r²SCAN": -16.7}, "slopes_of_the_formation_energy": {"meV_per_%_of_biaxial_strain": {"(0 0 1), (0 1 0)": {"HSE06": 7, "DD-r²SCAN": 3, "r²SCAN": 3}, "(1 0 0)": {"HSE06": 248, "DD-r²SCAN": 250, "r²SCAN": 241}}, "meV_per_%_of_strain_under_uniaxial_stress": {"[1 1 0], [1 -1 0], [1 0 -1], [1 0 1]": {"HSE06": 4, "DD-r²SCAN": 1, "r²SCAN": 2}, "[0 1 1]": {"HSE06": 131, "DD-r²SCAN": 133, "r²SCAN": 128}, "[0 1 -1]": {"HSE06": 111, "DD-r²SCAN": 113, "r²SCAN": 110}}}}, {"charge": -1, "net_spin_μB": 1, "structure_in_HSE06": {"point_group_within_0.04_Å": "m", "in_words": "One H lies between the sites, with 1 Al at 1.64 Å and 1 Al at 1.90 Å. A site of As, which in the perfect crystal has 4 neighbours at a mean 2.46 Å, is empty, with 1 Al at 1.56 Å, 2 Al at 2.21 Å and 1 Al at 2.64 Å from its middle. The host's other largest moves are Al by 0.92 Å, Al by 0.37 Å and Al by 0.37 Å. The largest moments, in μB, are 0.19 on Al, 0.18 on Al and 0.15 on Al.", "nearest_atoms_Å": ["H -0.17 -0.59 0.17", "Al 1.14 -0.16 -1.14", "Al -1.27 -1.08 1.27", "Al -0.94 1.82 -1.63", "Al 1.63 1.82 0.94"]}, "Bader_charges_and_volumes_in_HSE06": "H -0.84 e and 11.6 Å³", "elastic_dipole_eV": {"HSE06": [-8.5, -8.6, -8.5, -7.2, 2.2, 7.2], "DD-r²SCAN": [-8.5, -8.4, -8.5, -7.3, 2.5, 7.3], "r²SCAN": [-8.3, -8.1, -8.3, -7.1, 2.4, 7.1]}, "relaxation_volume_Å3": {"HSE06": -18.1, "DD-r²SCAN": -17.3, "r²SCAN": -17.4}, "relaxation_volume_with_the_Fermi_level_at_the_conduction_band_Å3": {"HSE06": -14.8, "DD-r²SCAN": -14.3, "r²SCAN": -14.3}, "slopes_of_the_formation_energy": {"meV_per_%_of_biaxial_strain": {"(0 0 1), (1 0 0)": {"HSE06": 90, "DD-r²SCAN": 88, "r²SCAN": 86}, "(0 1 0)": {"HSE06": 89, "DD-r²SCAN": 90, "r²SCAN": 88}}, "meV_per_%_of_strain_under_uniaxial_stress": {"[1 1 0], [0 1 -1]": {"HSE06": -29, "DD-r²SCAN": -31, "r²SCAN": -30}, "[1 -1 0], [0 1 1]": {"HSE06": 117, "DD-r²SCAN": 117, "r²SCAN": 114}, "[1 0 -1]": {"HSE06": 66, "DD-r²SCAN": 69, "r²SCAN": 68}, "[1 0 1]": {"HSE06": 21, "DD-r²SCAN": 19, "r²SCAN": 19}}}}], "levels": [{"transition": "(+2/0)", "above_the_valence_band_eV": {"HSE06": 0.88, "DD-r²SCAN": 0.97, "r²SCAN": 0.65}, "growth_of_its_distance_from_the_valence_band_meV_per_GPa": {"HSE06": -81, "DD-r²SCAN": -76, "r²SCAN": -77}, "growth_of_its_distance_from_the_conduction_band_meV_per_GPa": {"HSE06": 60, "DD-r²SCAN": 58, "r²SCAN": 57}}, {"transition": "(0/-1)", "above_the_valence_band_eV": {"HSE06": 1.84, "DD-r²SCAN": 1.91, "r²SCAN": 1.57}, "growth_of_its_distance_from_the_valence_band_meV_per_GPa": {"HSE06": -3, "DD-r²SCAN": -4, "r²SCAN": -5}, "growth_of_its_distance_from_the_conduction_band_meV_per_GPa": {"HSE06": -18, "DD-r²SCAN": -15, "r²SCAN": -15}}], "agreement_of_the_methods": "Each of the defect's volumes and slopes has 3 methods. Of the 21 that aren't close to zero, they agree on every sign, and their range is a median 5% of the largest size. They agree on the order of the charges' volumes.", "series_in_HSE06": {"hydrostatic_pressure": {"volume_change_%": [-1.5, 0.0, 1.5], "pressure_GPa": [1.17, 0.0, -1.1], "band_gap_eV": [2.067, 2.091, 2.115], "charge_+2": {"change_in_formation_energy_meV": [55, 0, -67], "the_same_at_the_conduction_band_meV": [8, 0, -18], "mean_distance_from_H_to_its_1_nearest_Al_Å": [1.664, 1.657, 1.651]}, "charge_0": {"change_in_formation_energy_meV": [-132, 0, 118], "mean_distance_from_H_to_its_2_nearest_Al_Å": [1.814, 1.829, 1.844], "mean_distance_from_an_empty_site_of_As_to_its_neighbours_Å": [2.244, 2.268, 2.293]}, "charge_-1": {"change_in_formation_energy_meV": [-136, 0, 122], "mean_distance_from_H_to_its_1_nearest_Al_Å": [1.632, 1.635, 1.637], "mean_distance_from_an_empty_site_of_As_to_its_neighbours_Å": [2.132, 2.154, 2.177]}, "(+2/0)_above_the_valence_band_eV": [0.788, 0.882, 0.974], "(0/-1)_above_the_valence_band_eV": [1.837, 1.841, 1.845]}, "biaxial_strain_on_(0 0 1)_unless_another_is_named": {"strain_%": [-2.0, -1.0, 0.0, 1.0, 2.0], "stress_GPa": [-2.53, -1.23, 0.0, 1.15, 2.24], "volume_change_per_unit_strain": 1.05, "band_gap_eV": [1.917, 2.006, 2.091, 1.98, 1.877], "rise_of_the_valence_top_beyond_its_mean_slope_meV": [78, 36, 0, 64, 128], "what_spin–orbit_coupling_would_add_to_that_rise_meV": [1, 0, 0, -26, -43], "charge_+2": {"change_in_formation_energy_meV": [53, 101, 0, 75, 127], "the_same_at_the_conduction_band_meV": [-294, -68, 0, -146, -300], "mean_distance_from_H_to_its_1_nearest_Al_Å": [1.88, 1.664, 1.657, 1.653, 1.649]}, "charge_0": {"plane": ["(1 0 0)", "(1 0 0)", null, "(0 0 1)", "(0 0 1)"], "change_in_formation_energy_meV": [-544, -260, 0, 4, 0], "mean_distance_from_H_to_its_2_nearest_Al_Å": [1.8, 1.814, 1.829, 1.836, 1.846], "mean_distance_from_an_empty_site_of_As_to_its_neighbours_Å": [2.252, 2.26, 2.268, 2.289, 2.31]}, "charge_-1": {"plane": ["(0 0 1)", "(0 0 1)", null, "(0 1 0)", "(0 1 0)"], "change_in_formation_energy_meV": [-308, -138, 0, 15, -60], "mean_distance_from_H_to_its_1_nearest_Al_Å": [1.622, 1.629, 1.635, 1.63, 1.669], "mean_distance_from_an_empty_site_of_As_to_its_neighbours_Å": [2.146, 2.144, 2.154, 2.176, 2.199]}, "(+2/0)_above_the_valence_band_eV": [0.583, 0.701, 0.882, 0.846, 0.818], "(0/-1)_above_the_valence_band_eV": [2.077, 1.963, 1.841, 1.853, 1.781], "notes": ["At -2%, (0/-1) lies in the conduction band, so the charge -1 isn't stable in the gap there, though the supercell holds it."]}, "uniaxial_stress_along_[1 1 0]_unless_another_is_named": {"strain_%": [-1.0, 0.0, 1.0], "stress_GPa": [-1.19, 0.0, 1.14], "volume_change_per_unit_strain": 0.51, "band_gap_eV": [2.005, 2.091, 2.03], "rise_of_the_valence_top_beyond_its_mean_slope_meV": [62, 0, 31], "what_spin–orbit_coupling_would_add_to_that_rise_meV": [-24, 0, -2], "charge_+2": {"direction": ["[1 -1 0]", null, "[1 1 0]"], "change_in_formation_energy_meV": [129, 0, 30], "the_same_at_the_conduction_band_meV": [-42, 0, -91], "mean_distance_from_H_to_its_1_nearest_Al_Å": [1.664, 1.657, 1.656]}, "charge_0": {"direction": ["[0 1 1]", null, "[1 1 0]"], "change_in_formation_energy_meV": [-136, 0, -1], "mean_distance_from_H_to_its_2_nearest_Al_Å": [1.829, 1.829, 1.833], "mean_distance_from_an_empty_site_of_As_to_its_neighbours_Å": [2.264, 2.268, 2.278]}, "charge_-1": {"direction": ["[1 -1 0]", null, "[1 1 0]"], "change_in_formation_energy_meV": [-186, 0, -63], "mean_distance_from_H_to_its_1_nearest_Al_Å": [1.632, 1.635, 1.636], "mean_distance_from_an_empty_site_of_As_to_its_neighbours_Å": [2.154, 2.154, 2.164]}, "(+2/0)_above_the_valence_band_eV": [0.749, 0.882, 0.866], "(0/-1)_above_the_valence_band_eV": [1.791, 1.841, 1.779]}}, "run_times": ["r²SCAN relaxation and search for lower states of the perfect supercell, in the DFT code (256 atoms): 209 s on 32 vCPUs (AMD EPYC).", "r²SCAN relaxation, in the DFT code, 5 runs (256 atoms): 208 to 362 s each on 16 vCPUs (AMD EPYC, Intel Xeon).", "HSE06 relaxation and search for lower states of the perfect supercell, in the DFT code (256 atoms): 82 s on one H200.", "HSE06 relaxation and search for lower states, in the DFT code, 5 runs (256 atoms): 89 to 132 s each on one H200.", "HSE06 relaxations and searches for lower states under strain of the perfect supercell, in the DFT code, 6 runs (256 atoms): 155 to 293 s each on one H200.", "HSE06 relaxations and searches for lower states under strain of the perfect supercell, in the DFT code (256 atoms): 311 s on one H100.", "HSE06 relaxations and searches for lower states under strain, in the DFT code, 3 runs (256 atoms): 663 to 811 s each on one H200.", "r²SCAN relaxation, in the DFT code, 3 runs (256 atoms): 385 to 718 s each on 32 vCPUs (AMD EPYC).", "DD-r²SCAN relaxation and search for lower states of the perfect supercell, in the DFT code (256 atoms): 118 s on one H200.", "DD-r²SCAN relaxation and search for lower states, in the DFT code, 3 runs (256 atoms): 127 to 161 s each on one H200.", "r²SCAN relaxation and search for lower states, in the DFT code, 3 runs (256 atoms): 322 to 748 s each on 32 vCPUs (AMD EPYC, Intel Xeon)."]}